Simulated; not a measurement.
{"material": "Pa-3 MgTe₂(110) on F-43m GaAs(110)", "family": "junctions of semiconductors and insulators", "design": {"substrate": "GaAs", "film": "MgTe2", "fit": 1}, "method": "One abrupt interface between two stoichiometric slabs in vacuum, at 0 K, with the film strained to the substrate. Indices are on the axes of each space group's standard setting. Each crystal was relaxed beforehand in r²SCAN+rVV10 in VASP. The learned potential PET-MAD ranked its faces and endings, and with D3 chose the arrangement, and but for magnetic metals and some other magnets set the film's thinning and inner displacements and each slab's far face, which DFT holds as they are. r²SCAN+rVV10 in our DFT code (PAW, 480 eV, dipole correction) relaxed up to 6 Å on each side of the interface, and the same atoms of each slab alone, for up to three pairs of endings. The values are those of the pair with the highest work of separation less the cost of its two cuts, which is the potential's less what the bare slabs gain in DFT. Band edges are those of the unstrained bulk crystals in HSE06, plus any spin–orbit shift from r²SCAN in VASP, lined up by the atoms' potentials in each slab's middle, and followed to the interface along any field there.", "check_against_measurements": {"summary": "The valence offsets were compared with published measurements on 103 pairs, whatever face was measured, and the conduction offsets on 40, many of them derived from measured gaps. They were 0.91 and 0.93 eV off (root mean square). Half of the valence offsets were within 0.38 eV, but 19 missed by over 1 eV, and the worst by 3.9 eV. Sorted afterwards, those with a face that is said to be made neutral by a partly filled plane, or with a warning of a field, did no better than predicting no change, and those with a gap of over 6 eV were about 1.2 eV off. The work and the dipole are unchecked. About a fifth of the library was added after this comparison: most of its magnets, ordered alloys and semimetals, every crystal of over 24 atoms, and those with Pr, Nd or a noble gas.", "properties": {"valence offset": {"bar": "missed, with a mean error in a change of 0.92 eV, against a bar of 0.35 and 1.76 for predicting no change", "least_change_taken_as_resolved": "0.95 eV"}, "conduction offset": {"bar": "missed, with a mean error in a change of 0.70 eV, against a bar of 0.35 and 1.42 for predicting no change", "least_change_taken_as_resolved": "0.95 eV"}}}, "known_limit": "Our DFT code often warns that a k-mesh, which is shifted off Γ, lacks the crystal's symmetry. For 107 bulk crystals with that warning, the HSE06 gaps were within 0.1 eV of VASP's. Its effect on the slabs is untested.", "warnings": ["Nothing tests how far the two crystals would react in time, or whether this interface could be grown. Other faces, endings or oxygen contents can give very different values."], "caution": "Some of these results are doubtful; see the notes after them.", "substrate": {"formula": "GaAs", "space_group": "F-43m", "lattice_lengths_A": [5.65, 5.65, 5.65], "face": "(110)", "cells_in_the_ending": 1, "outer_planes_before_relaxing": "GaAs, GaAs at 2.0 Å", "on_the_relaxed_bare_face": "each element's outermost atom lies at a depth of 0.0 Å for As and 0.7 Å for Ga", "hse06_gap_eV": 1.31, "r2scan_rvv10_gap_without_spin_orbit_coupling_eV": 1.02, "spin_orbit_coupling_included": true, "bare_ionisation_energy_eV": 5.17, "bare_electron_affinity_eV": 3.86}, "film": {"formula": "MgTe2", "space_group": "Pa-3", "lattice_lengths_A": [7.043, 7.043, 7.043], "face": "(110)", "cells_in_the_ending": 1, "outer_planes_before_relaxing": "Te, Mg₂Te₂ at 1.1 Å, Te₂ at 2.4 Å (the cut goes through a plane of Te₂, and leaves it partly filled, with Te)", "on_the_relaxed_bare_face": "each element's outermost atom lies at a depth of 0.0 Å for Te and 1.5 Å for Mg", "note": "The lattice lengths are the unstrained crystal's, and the bare levels the strained film's.", "hse06_gap_eV": 1.74, "r2scan_rvv10_gap_without_spin_orbit_coupling_eV": 1.33, "spin_orbit_coupling_included": true, "bare_ionisation_energy_eV": 5.37, "bare_electron_affinity_eV": 3.63}, "fit": "1 cell of MgTe₂(110) on 3 of GaAs(110), with [001] along [1-1-2], in 67.7 Å² and 126 atoms; the film is strained by −1.8% and −1.8% in the plane and +1.3% along its normal", "values": {"valence_offset_eV": -0.32, "conduction_offset_eV": 0.11, "work_of_separation_J_per_m2": 0.72, "shortest_distance_across_A": 2.68, "interface_dipole_eV": -0.12, "alignment": "between types I and II, as the two conduction edges are nearly level"}, "standard_errors": {}, "definitions": {"valence_offset_eV": "The film's valence edge less the substrate's.", "conduction_offset_eV": "The film's conduction edge less the substrate's.", "work_of_separation_J_per_m2": "The energy to part the interface into two relaxed slabs, with the film still strained.", "shortest_distance_across_A": "The shortest distance between an atom of the substrate and one of the film.", "interface_dipole_eV": "How far joining raises the film's levels against the substrate's, from where a common vacuum level puts them."}, "search": ["the learned potential PET-MAD, with D3's dispersion, relaxed 32 placings, and has a work of separation of 0.66 J/m² for this one", "GaAs ends, before relaxing and in one cell of its face, in GaAs, GaAs at 2.0 Å", "MgTe₂ ends, before relaxing and in one cell of its face, in Te, Mg₂Te₂ at 1.1 Å, Te₂ at 2.4 Å (the cut goes through a plane of Te₂, and leaves it partly filled, with Te)"], "other_endings": [], "bonding": "shortest distance across 2.68 Å (Te–As, the film's atom first); contacts within 1.17 times their covalent radii and 0.7 Å of both atoms' shortest: Te–As 1.5 per nm² at 2.68 Å, Te–Ga 4.4 per nm² at 2.73–2.77 Å, Mg–As 3.0 per nm² at 2.85–2.98 Å", "structure": {"cell_A": [[3.995, 5.65, 0.0], [-7.99, 5.65, 0.0], [0.0, 0.0, 60.48]], "symbols": "Ga As Ga As Ga As Ga As Ga As Ga As Ga As Ga As Ga As Ga As Ga As Ga As Ga As Ga As Ga As Ga As Ga As Ga As Ga As Ga As Ga As Ga As Ga As Ga As Ga As Ga As Ga As Ga As Ga As Ga As Ga As Ga As Ga As Ga As Ga As Ga As Te Mg Mg Te Te Te Te Mg Mg Te Te Te Te Mg Mg Te Te Te Te Mg Mg Te Te Te Te Mg Mg Te Te Te Te Mg Mg Te Te Te Te Mg Mg Te Te Te Te Mg Mg Te Te Te Te Mg Mg Te Te Te", "substrate_atoms": 72, "positions_from_the_learned_potential_A": [[-2.0, 8.07, 7.79], [-4.0, 6.88, 7.12], [-4.0, 5.66, 9.27], [-6.0, 4.25, 9.37], [-2.0, 8.46, 11.37], [-4.0, 7.04, 11.34], [-3.99, 5.65, 13.35], [-5.99, 4.24, 13.35], [-2.0, 8.47, 15.35], [-3.99, 7.06, 15.35], [-3.99, 5.65, 17.35], [-5.99, 4.24, 17.35], [-2.0, 8.47, 19.34], [-3.99, 7.06, 19.34], [-3.99, 5.65, 21.34], [-5.99, 4.24, 21.34], [-2.0, 8.47, 23.34], [-3.99, 7.06, 23.34], [-3.98, 5.67, 25.34], [-5.96, 4.23, 25.36], [-1.93, 8.53, 27.43], [-3.97, 7.18, 27.28], [-3.88, 5.59, 29.07], [-5.82, 4.16, 29.54], [-6.0, 8.07, 7.79], [-0.01, 1.23, 7.12], [-0.0, 0.01, 9.27], [1.99, 4.25, 9.37], [-5.99, 8.46, 11.37], [-0.0, 1.39, 11.34], [-7.99, 5.65, 13.35], [2.0, 4.24, 13.35], [2.0, 2.82, 15.35], [0.0, 1.41, 15.35], [0.0, 0.0, 17.35], [2.0, 4.24, 17.35], [2.0, 2.82, 19.34], [0.0, 1.41, 19.34], [-7.99, 5.65, 21.34], [2.0, 4.24, 21.34], [2.0, 2.82, 23.34], [0.0, 1.41, 23.34], [-3.97, 11.26, 25.29], [1.98, 4.26, 25.29], [1.96, 2.87, 27.26], [-0.02, 1.4, 27.25], [-7.64, 5.69, 29.23], [1.98, 4.26, 29.31], [-2.0, 2.42, 7.79], [-0.01, 6.88, 7.12], [-0.0, 5.66, 9.27], [-2.0, 4.25, 9.37], [-2.0, 2.81, 11.37], [-0.0, 7.04, 11.34], [0.0, 5.65, 13.35], [-2.0, 4.24, 13.35], [-2.0, 2.82, 15.35], [0.0, 7.06, 15.35], [0.0, 5.65, 17.35], [-2.0, 4.24, 17.35], [-2.0, 2.82, 19.34], [0.0, 7.06, 19.34], [0.0, 5.65, 21.34], [-2.0, 4.24, 21.34], [-2.0, 2.82, 23.34], [0.0, 7.06, 23.34], [-0.04, 5.65, 25.35], [-2.02, 4.2, 25.37], [-2.05, 2.79, 27.4], [-0.03, 6.99, 27.4], [-0.18, 5.49, 29.36], [-2.08, 3.99, 29.51], [2.75, 5.22, 53.36], [-4.05, 4.29, 51.73], [0.02, 1.5, 51.8], [-3.34, 7.05, 52.21], [-0.56, 7.19, 52.3], [1.62, 3.82, 51.24], [-6.5, 5.09, 50.67], [0.06, 5.81, 49.75], [-3.99, 8.44, 49.7], [-1.49, 1.64, 49.47], [-2.33, 4.24, 49.54], [-5.48, 6.37, 48.42], [-1.5, 7.79, 48.25], [0.07, 1.49, 47.1], [-3.93, 4.32, 47.1], [0.69, 4.34, 47.1], [-4.55, 9.95, 47.1], [-2.39, 6.5, 45.97], [-2.39, 2.26, 45.71], [-3.92, 8.56, 44.58], [0.07, 5.73, 44.58], [-5.44, 4.44, 44.58], [-6.4, 7.02, 44.58], [-1.47, 3.55, 43.45], [2.53, 4.96, 43.18], [-3.93, 4.32, 42.06], [0.07, 1.49, 42.06], [-3.31, 7.17, 42.06], [-0.55, 7.12, 42.05], [1.6, 3.67, 40.92], [-6.38, 5.09, 40.66], [0.07, 5.73, 39.53], [-3.93, 8.56, 39.53], [-1.45, 1.62, 39.53], [-2.41, 4.2, 39.53], [-5.46, 6.38, 38.4], [-1.47, 7.79, 38.14], [0.07, 1.49, 37.01], [-3.93, 4.32, 37.01], [0.69, 4.34, 37.01], [-4.55, 9.95, 37.01], [-2.33, 6.51, 35.83], [-2.42, 2.26, 35.68], [-3.95, 8.72, 34.49], [0.26, 5.65, 34.45], [-5.42, 4.36, 34.39], [-6.21, 6.99, 34.67], [-1.66, 3.72, 33.45], [2.46, 4.78, 32.92], [-4.02, 4.04, 31.72], [-0.27, 1.47, 32.84], [-3.46, 6.98, 31.47], [-0.59, 6.81, 31.71], [-6.52, 7.72, 30.74]], "relaxed_positions_A": [[-2.0, 8.07, 7.79], [-4.0, 6.88, 7.12], [-4.0, 5.66, 9.27], [-6.0, 4.25, 9.37], [-2.0, 8.46, 11.37], [-4.0, 7.04, 11.34], [-3.99, 5.65, 13.35], [-5.99, 4.24, 13.35], [-2.0, 8.47, 15.35], [-3.99, 7.06, 15.35], [-3.99, 5.65, 17.35], [-5.99, 4.24, 17.35], [-2.0, 8.47, 19.34], [-3.99, 7.06, 19.34], [-3.99, 5.65, 21.34], [-5.99, 4.24, 21.34], [-2.0, 8.47, 23.34], [-3.99, 7.06, 23.34], [-3.98, 5.67, 25.33], [-5.96, 4.23, 25.36], [-1.94, 8.53, 27.43], [-3.98, 7.17, 27.27], [-3.87, 5.58, 29.08], [-5.82, 4.15, 29.53], [-6.0, 8.07, 7.79], [-0.01, 1.23, 7.12], [-0.0, 0.01, 9.27], [1.99, 4.25, 9.37], [-5.99, 8.46, 11.37], [-0.0, 1.39, 11.34], [-7.99, 5.65, 13.35], [2.0, 4.24, 13.35], [2.0, 2.82, 15.35], [0.0, 1.41, 15.35], [0.0, 0.0, 17.35], [2.0, 4.24, 17.35], [2.0, 2.82, 19.34], [0.0, 1.41, 19.34], [-7.99, 5.65, 21.34], [2.0, 4.24, 21.34], [2.0, 2.82, 23.34], [0.0, 1.41, 23.34], [-3.98, 11.26, 25.29], [1.98, 4.26, 25.29], [1.96, 2.86, 27.27], [-0.03, 1.39, 27.24], [-7.62, 5.69, 29.22], [1.99, 4.28, 29.3], [-2.0, 2.42, 7.79], [-0.01, 6.88, 7.12], [-0.0, 5.66, 9.27], [-2.0, 4.25, 9.37], [-2.0, 2.81, 11.37], [-0.0, 7.04, 11.34], [0.0, 5.65, 13.35], [-2.0, 4.24, 13.35], [-2.0, 2.82, 15.35], [0.0, 7.06, 15.35], [0.0, 5.65, 17.35], [-2.0, 4.24, 17.35], [-2.0, 2.82, 19.34], [0.0, 7.06, 19.34], [0.0, 5.65, 21.34], [-2.0, 4.24, 21.34], [-2.0, 2.82, 23.34], [0.0, 7.06, 23.34], [-0.04, 5.65, 25.34], [-2.02, 4.2, 25.37], [-2.05, 2.79, 27.4], [-0.03, 6.99, 27.39], [-0.18, 5.49, 29.35], [-2.07, 3.98, 29.5], [2.76, 5.23, 53.42], [-4.04, 4.31, 51.79], [0.03, 1.51, 51.86], [-3.33, 7.06, 52.26], [-0.55, 7.2, 52.36], [1.63, 3.83, 51.3], [-6.49, 5.1, 50.73], [0.07, 5.83, 49.81], [-3.98, 8.45, 49.76], [-1.48, 1.65, 49.53], [-2.32, 4.26, 49.6], [-5.47, 6.38, 48.48], [-1.49, 7.8, 48.3], [0.08, 1.51, 47.15], [-3.92, 4.33, 47.16], [0.7, 4.35, 47.16], [-4.54, 9.96, 47.15], [-2.38, 6.51, 46.02], [-2.38, 2.27, 45.76], [-3.91, 8.57, 44.63], [0.08, 5.75, 44.63], [-5.43, 4.45, 44.63], [-6.39, 7.03, 44.63], [-1.46, 3.57, 43.5], [2.54, 4.98, 43.24], [-3.92, 4.33, 42.11], [0.08, 1.51, 42.11], [-3.3, 7.18, 42.11], [-0.54, 7.14, 42.11], [1.61, 3.69, 40.98], [-6.37, 5.1, 40.72], [0.08, 5.75, 39.59], [-3.92, 8.57, 39.59], [-1.44, 1.63, 39.59], [-2.4, 4.21, 39.59], [-5.45, 6.39, 38.46], [-1.46, 7.8, 38.19], [0.08, 1.51, 37.06], [-3.92, 4.33, 37.07], [0.7, 4.35, 37.06], [-4.54, 9.96, 37.06], [-2.32, 6.53, 35.88], [-2.41, 2.27, 35.7], [-3.94, 8.74, 34.54], [0.26, 5.66, 34.48], [-5.42, 4.38, 34.41], [-6.2, 7.01, 34.7], [-1.66, 3.74, 33.48], [2.47, 4.79, 32.95], [-4.02, 4.04, 31.74], [-0.27, 1.5, 32.85], [-3.46, 6.98, 31.44], [-0.59, 6.81, 31.7], [-6.53, 7.73, 30.73]], "largest_force_eV_per_A": 0.022}, "notes_on_the_results": {"warnings": ["MgTe₂'s bare levels, and so the dipole, are those of its partly filled plane, and may be far from a real surface's. So may the line-up, where the crystals hardly bond.", "The joined cell has rearranged, moving an atom of Te in MgTe₂ by 1.6 Å, and another search could end elsewhere."]}, "run_times": ["structure search with the learned potential PET-MAD and D3 (126 atoms): 258 s on 16 vCPUs (AMD EPYC).", "r²SCAN+rVV10 potentials and edges of a bulk crystal in our DFT code, 2 runs (2 to 12 atoms): 6 to 9 s each on 16 vCPUs (AMD EPYC, Intel Xeon).", "HSE06 band edges of a bulk crystal in our DFT code, 2 runs (2 to 12 atoms): 11 to 18 s each on 16 vCPUs (AMD EPYC, Intel Xeon).", "r²SCAN+rVV10 relaxation of a slab in our DFT code, 3 runs (54 to 126 atoms): 52 to 214 s each on 16 vCPUs (AMD EPYC).", "r²SCAN+rVV10 single point of a slab in our DFT code, 3 runs (54 to 126 atoms): 41 to 403 s each on 16 vCPUs (AMD EPYC)."]}